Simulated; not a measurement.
{"film": "amorphous In–Zn oxide (In:Zn = 1:1)", "defect": "an oxygen vacancy", "series": "Oxygen vacancies in amorphous In–Zn oxide (In:Zn = 1:1), from site to site", "method": "Plane-wave PAW DFT in our DFT code, at the one k-point (¼, ¼, ¼) and at the film's own fixed lattice. r²SCAN found the structures, with the middle of a smooth cutoff at 330 eV in the searches and then at 540 eV. HSE06, DD-PBE0 and HISS are single points at those structures, at 510 eV. DD-PBE0 has 1/ε∞ = 0.248 of exact exchange, by the film's calculated ε∞, and HISS is a double range-separated hybrid. An even number of electrons was relaxed without spin, and then tested for a lower magnetic state in r²SCAN, but in the hybrids only at saddles with a narrow gap. \"HSE06, relaxed\" is no single point, but has each structure converged again in HSE06. At each charge DFT relaxed starting structures about the site, and for a full shell that stayed there a learned potential proposed more. The lowest form at the site was taken, which needn't be the lowest in the cell. Where hops were searched, it then settled, step by step, into any lower minimum that it reaches with its electrons kept, either over less than 0.2 eV or, if that minimum is no hop away, by a way no higher than its lowest hop. Values are for the settled form unless they say otherwise. A vacancy lies at that O site of the perfect film which is left over when all O are matched to those by the least movement, so it can move while trapped electrons stay on some of the same metals. An ionised one often settles at another site, and its main level then includes that move. Annealing, which wasn't done, would let an ionised one find lower sites and the glass close up further about it, and so raise its levels. A hop moves an O or H by over 1.5 Å to another site, or changes what an H is bonded to. It keeps any trapped electrons at every minimum and saddle on its way, and in r²SCAN has a barrier back of at least 0.15 eV. Its barrier is r²SCAN's highest saddle over the start, with no zero-point energy or correction for images. Where it has several, those within 0.1 eV of that one were tested too, and some lower ones, as where its prefactor is large. Its rate adds the waiting time over any of them that lengthens the wait by a quarter or more in some method. An untested one may still be the slowest. A rate is along that one way, and counts no time in any minimum but the start. A hop's end may fall further. A single hop may be undone, so these aren't the activation energies of diffusion. Climbing-image nudged elastic bands (NEBs) ran towards the likeliest neighbouring minima. A saddle was sought at each hump, and any that converged was relaxed down both sides, until saddles, or NEBs with no hump, joined the two ends, or a few rounds had run. The lowest hops found are given, with each sort of end in turn. Rates are from harmonic transition-state theory with quantum modes and no thermal expansion, times Skodje and Truhlar's tunnelling factor for a parabolic barrier. A prefactor is one saddle's rate divided by exp(−barrier/kT), so it includes the zero-point energy, which the barrier leaves out. Every method's rate has r²SCAN's prefactor, in which any other mode within 15 cm⁻¹ of zero counts as 15. The modes are the whole cell's, at the lower cutoff. Structures and charges are r²SCAN's. In, Ga and Zn count as bonded to O within 2.65, 2.35 and 2.5 Å, and to H within 2.45, 2.2 and 2.25. A bond to O is broken or made if it passes that by 0.15 Å on both sides. Coordinates are in Å from the O, the vacant site, the H or the middle of two H.", "film's_making": "The film is modelled by 7 cubic, periodic and stoichiometric cells of 162 atoms, with no surface and no hydrogen of their own. A learned potential cooled each from a melt, at 10 K/ps from 1,900 to 700 K, at no pressure. 5 more of this film's cells were dropped for beginning to crystallise. r²SCAN relaxed the cells to zero pressure, though a cube keeps a shear stress of about 1 GPa, and aged them: it put a vacancy (neutral, and +2) or a proton at each O, or a hydride beside each metal atom, relaxed, undid that and relaxed again, and kept any form that was over 0.04 eV lower with no O–O or metal–metal bond. A wider search can still find lower ones. A sputtered or ALD film isn't made so, and its structure may differ.", "known_errors": "At 34 sites r²SCAN's search was repeated with twice the effort and another seed. Of their 50 lowest barriers, 37 stayed within 0.05 eV. The rest moved by a median of 24%, and three several-fold, mostly as the defect began in another form. At the full cutoff and with opposite finite differences, 12 hops' r²SCAN prefactors moved by 0.08 of a decade (root mean square; 20%), but the harmonic approximation itself wasn't tested. Converged again in cells eight times as large, in r²SCAN at the lower cutoff, 61 barriers moved by 0.10 eV (root mean square; 12% of their mean), and most where the defect rearranges the film widely. Nine more had saddles whose filled level lay over r²SCAN's conduction edge or within 0.3 eV of it, and at least four of those ionised. Even with their electrons kept at the defect, the nine fell by 25% on average (17% in HSE06 at those structures), and two by over 75%. At the same structures, 31 r²SCAN barriers differed in VASP by 0.05 eV (root mean square; 6%). Against the RPA at the same structures, 36 barriers of defects with H were on average 12% lower in r²SCAN, and 7 to 8% in HSE06 and DD-PBE0, while HISS's scattered by 12%. For 24 of bare vacancies, the root mean square difference was 5% in HSE06 and DD-PBE0, 10% in r²SCAN and 14% in HISS. ", "lab_check": "We found no measured barrier or rate that is known to be this defect's, so these values are unchecked. Models of films' anneals and transistors' drift that were built on like calculations have missed their tests against measurements.", "cell": {"atoms": "In36 Zn36 O90", "side_Å": 12.78, "film's_density_g/cm³": 6.32}, "site": "cell 6, site 116 (In2Zn2), an O that was chosen at random, apart from its cell's others", "charges": [{"charge": "+2", "start": {"vacant_O_site_in_the_perfect_film": {"its_metals_(and_how_many_O_each_has)": "Zn at 1.98 Å (4 O), In at 2.15 Å (5 O), In at 2.16 Å (5 O), Zn at 2.20 Å (5 O)", "Bader_charge_e": -1.3, "electron's_potential_energy_over_the_mean_at_O_eV": 0.38}}, "search": "11 relaxations at neighbouring places, 15 NEBs and 16 saddles, after pooling with another search in this cell", "hops": [{"hop": "the vacancy moves", "saddles_on_the_way": 7, "film's_change": {"furthest_move": "O by 2.41 Å", "move_over_0.5_Å": "12 O, 7 Zn and 3 In", "bonds_broken": "8 In–O and 11 Zn–O", "bonds_made": "6 In–O and 11 Zn–O"}, "saddle": {"its_unstable_mode_moves_most": "O", "moving_O's_metals": "Zn at 1.90 Å (4 O), Zn at 1.92 Å (4 O), In at 2.12 Å (6 O)", "atoms_within_3.5_Å_of_the_moving_O_xyz": "O 0.00 0.00 0.00; Zn 1.16 1.04 1.09; Zn -1.25 1.00 -1.06; In 0.83 -1.46 -1.29; O 1.42 -2.34 0.64; O -2.83 0.01 -0.34; O -1.08 -1.88 -2.00; O 2.56 1.66 -0.11; O 0.88 -0.02 -2.98; O -1.00 2.90 -0.55; Zn -2.40 -1.94 -0.63; In 0.04 -2.32 2.19; O 0.11 2.18 2.34; O 2.38 0.00 2.30; In -2.91 0.46 1.64; O -1.69 -2.74 1.04; Zn 3.06 -1.30 0.97; In 2.42 1.24 -2.18", "imaginary_wavenumber_cm⁻¹": 36}, "end": {"metals_about_the_emptied_site": "In3Zn"}, "end_over_the_start_eV": {"r²SCAN": 0.63, "HSE06": 0.66, "DD-PBE0": 0.65, "HISS": 0.6, "HSE06, relaxed": 0.66}, "barrier_eV": {"r²SCAN": 1.18, "HSE06": 1.21, "DD-PBE0": 1.21, "HISS": 1.19}, "barrier's_range_across_methods": {"eV": 0.03, "percent_of_their_mean": 2}, "zero-point_change_eV": 0.03, "rates": {"100 °C": {"prefactor_THz": 3.5, "log10_of_the_rate_per_second": {"r²SCAN": -3.4, "HSE06": -3.8, "DD-PBE0": -3.7, "HISS": -3.5}, "range_in_decades": 0.4}, "250 °C": {"prefactor_THz": 4.2, "log10_of_the_rate_per_second": {"r²SCAN": 1.2, "HSE06": 1.0, "DD-PBE0": 1.0, "HISS": 1.2}, "range_in_decades": 0.3}, "400 °C": {"prefactor_THz": 4.6, "log10_of_the_rate_per_second": {"r²SCAN": 3.8, "HSE06": 3.6, "DD-PBE0": 3.6, "HISS": 3.8}, "range_in_decades": 0.2}}, "notes": ["At the saddle, a run in relaxed HSE06 failed."]}, {"hop": "the vacancy moves", "saddles_on_the_way": 6, "film's_change": {"furthest_move": "O by 2.52 Å", "move_over_0.5_Å": "21 O, 10 Zn and 7 In", "bonds_broken": "10 In–O and 10 Zn–O", "bonds_made": "6 In–O and 12 Zn–O"}, "saddle": {"its_unstable_mode_moves_most": "O", "moving_O's_metals": "Zn at 1.92 Å (5 O), In at 1.97 Å (4 O)", "atoms_within_3.5_Å_of_the_moving_O_xyz": "O 0.00 0.00 0.00; Zn 1.38 0.89 0.98; In -1.45 0.47 -1.25; O 1.74 -1.39 1.18; In 1.36 -2.21 -0.64; O -2.53 -1.21 -0.58; O 2.02 2.03 -0.59; In -2.48 -1.60 1.46; Zn -1.32 2.72 1.57; O -1.18 -0.06 -3.21; O -0.15 -2.89 -1.89; O 0.38 2.46 2.41", "imaginary_wavenumber_cm⁻¹": 127}, "end": {"metals_about_the_emptied_site": "InZn2"}, "end_over_the_start_eV": {"r²SCAN": 1.45, "HSE06": 1.33, "DD-PBE0": 1.33, "HISS": 1.14, "HSE06, relaxed": 1.36}, "barrier_eV": {"r²SCAN": 1.84, "HSE06": 1.76, "DD-PBE0": 1.76, "HISS": 1.56, "HSE06, relaxed": 1.78}, "barrier's_range_across_methods": {"eV": 0.29, "percent_of_their_mean": 16}, "zero-point_change_eV": 0.08, "rates": {"100 °C": {"prefactor_THz": 0.15, "log10_of_the_rate_per_second": {"r²SCAN": -13.7, "HSE06": -12.6, "DD-PBE0": -12.5, "HISS": -9.8, "HSE06, relaxed": -12.9}, "range_in_decades": 3.9}, "250 °C": {"prefactor_THz": 0.23, "log10_of_the_rate_per_second": {"r²SCAN": -6.4, "HSE06": -5.6, "DD-PBE0": -5.6, "HISS": -3.6, "HSE06, relaxed": -5.8}, "range_in_decades": 2.8}, "400 °C": {"prefactor_THz": 0.27, "log10_of_the_rate_per_second": {"r²SCAN": -2.4, "HSE06": -1.7, "DD-PBE0": -1.7, "HISS": -0.2, "HSE06, relaxed": -1.9}, "range_in_decades": 2.1}}}, {"hop": "the vacancy moves", "saddles_on_the_way": 6, "film's_change": {"furthest_move": "O by 3.73 Å", "move_over_0.5_Å": "6 O, 5 Zn and 3 In", "bonds_broken": "7 In–O and 11 Zn–O", "bonds_made": "5 In–O and 10 Zn–O"}, "saddle": {"its_unstable_mode_moves_most": "O", "moving_O's_metals": "Zn at 1.90 Å (4 O), Zn at 1.92 Å (5 O), In at 2.04 Å (5 O)", "atoms_within_3.5_Å_of_the_moving_O_xyz": "O 0.00 0.00 0.00; Zn 1.85 0.18 0.39; Zn -0.37 -0.15 -1.88; In -1.86 -0.29 0.78; O -2.07 -1.03 -1.22; O 2.09 0.00 -1.61; O 1.24 1.52 1.78; Zn 0.42 0.17 3.01; O -1.54 0.06 2.83; O 0.06 -2.08 -2.50; Zn -1.33 -2.83 -1.35", "imaginary_wavenumber_cm⁻¹": 80}, "end": {"metals_about_the_emptied_site": "InZn3"}, "end_over_the_start_eV": {"r²SCAN": 1.12, "HSE06": 1.03, "DD-PBE0": 1.03, "HISS": 0.79, "HSE06, relaxed": 1.05}, "barrier_eV": {"r²SCAN": 1.85, "HSE06": 1.78, "DD-PBE0": 1.77, "HISS": 1.6, "HSE06, relaxed": 1.79}, "barrier's_range_across_methods": {"eV": 0.24, "percent_of_their_mean": 14}, "zero-point_change_eV": 0.09, "rates": {"100 °C": {"prefactor_THz": 0.13, "log10_of_the_rate_per_second": {"r²SCAN": -13.8, "HSE06": -12.9, "DD-PBE0": -12.8, "HISS": -10.5, "HSE06, relaxed": -13.0}, "range_in_decades": 3.3}, "250 °C": {"prefactor_THz": 0.2, "log10_of_the_rate_per_second": {"r²SCAN": -6.5, "HSE06": -5.8, "DD-PBE0": -5.8, "HISS": -4.1, "HSE06, relaxed": -5.9}, "range_in_decades": 2.3}, "400 °C": {"prefactor_THz": 0.24, "log10_of_the_rate_per_second": {"r²SCAN": -2.4, "HSE06": -1.9, "DD-PBE0": -1.9, "HISS": -0.6, "HSE06, relaxed": -2.0}, "range_in_decades": 1.8}}}, {"hop": "the vacancy moves", "saddles_on_the_way": 6, "film's_change": {"furthest_move": "O by 2.66 Å", "move_over_0.5_Å": "7 O, 6 Zn and 1 In", "bonds_broken": "6 In–O and 9 Zn–O", "bonds_made": "2 In–O and 11 Zn–O"}, "saddle": {"its_unstable_mode_moves_most": "O", "moving_O's_metals": "Zn at 1.90 Å (4 O), In at 2.01 Å (4 O)", "atoms_within_3.5_Å_of_the_moving_O_xyz": "O 0.00 0.00 0.00; Zn 1.12 1.51 0.26; In -0.05 -1.53 1.31; O 1.27 1.57 -1.79; O -1.57 -2.25 0.00; Zn -1.99 -1.15 -1.53; Zn -0.85 1.63 -2.12; O -0.71 -0.37 -2.75; O -2.45 0.81 -1.24; In -2.52 1.21 0.73; In 1.35 -0.45 -2.55; O -0.04 -0.30 2.99; O 2.66 0.76 1.29; O 0.24 2.82 1.42", "imaginary_wavenumber_cm⁻¹": 172}, "end": {"metals_about_the_emptied_site": "In2Zn2"}, "end_over_the_start_eV": {"r²SCAN": 1.69, "HSE06": 1.61, "DD-PBE0": 1.61, "HISS": 1.47, "HSE06, relaxed": 1.62}, "barrier_eV": {"r²SCAN": 2.02, "HSE06": 1.93, "DD-PBE0": 1.93, "HISS": 1.82, "HSE06, relaxed": 1.93}, "barrier's_range_across_methods": {"eV": 0.2, "percent_of_their_mean": 10}, "zero-point_change_eV": 0.06, "rates": {"100 °C": {"prefactor_THz": 0.67, "log10_of_the_rate_per_second": {"r²SCAN": -15.4, "HSE06": -14.2, "DD-PBE0": -14.3, "HISS": -12.8, "HSE06, relaxed": -14.2}, "range_in_decades": 2.6}, "250 °C": {"prefactor_THz": 0.93, "log10_of_the_rate_per_second": {"r²SCAN": -7.5, "HSE06": -6.6, "DD-PBE0": -6.6, "HISS": -5.6, "HSE06, relaxed": -6.6}, "range_in_decades": 1.9}, "400 °C": {"prefactor_THz": 1.1, "log10_of_the_rate_per_second": {"r²SCAN": -3.1, "HSE06": -2.4, "DD-PBE0": -2.4, "HISS": -1.6, "HSE06, relaxed": -2.4}, "range_in_decades": 1.5}}}]}, {"charge": "0", "start": {"vacant_O_site_in_the_perfect_film": {"its_metals_(and_how_many_O_each_has)": "Zn at 1.98 Å (4 O), In at 2.15 Å (5 O), In at 2.16 Å (5 O), Zn at 2.20 Å (5 O)", "Bader_charge_e": -1.3, "electron's_potential_energy_over_the_mean_at_O_eV": 0.38}, "trapped_electrons": {"of_the_highest_filled_level": "In with 3 O has 17% (and gains 0.62 e), Zn with 3 O has 11% (and gains 0.24 e)", "closest_of_those_metals": "In–Zn at 2.90 Å, against 3.77 in the perfect film"}}, "search": "12 relaxations at neighbouring places, 12 NEBs and 11 saddles", "ionising": "It can give electrons to the conduction band. In r²SCAN the lowest such way found has its top 0.05 eV over the start. That is only an upper bound, and has no rate, since the band lies well over its true edge at this k-point.", "hops": "None with a converged saddle and its electrons trapped all the way was found within about 3.5 eV, which doesn't show that there is none."}], "note_on_the_runs": "A run of rough relaxations has up to four, with the time of all and the steps of the longest.", "run_times": ["rough r²SCAN relaxations of a search, in our DFT code, 5 runs (161 atoms): 190 to 448 s each on 8 vCPUs (AMD EPYC).", "rough r²SCAN bands, with their saddles and descents, in our DFT code, 27 runs (161 atoms): 147 to 2,372 s each on 8 vCPUs (AMD EPYC, Intel Xeon).", "a rough r²SCAN saddle and its descents, in our DFT code, 2 runs (161 atoms): 367 to 830 s each on 4 vCPUs (AMD EPYC 9755).", "r²SCAN saddle search and single point, in our DFT code, 5 runs (161 atoms): 267 to 881 s each on 8 vCPUs (AMD EPYC, AMD EPYC 9755).", "single points in HSE06, DD-PBE0, HISS, with the search for lower states, in our DFT code, 7 runs (161 atoms): 36 to 41 s each on one H100.", "r²SCAN relaxation and single point, in our DFT code, 4 runs (161 atoms): 174 to 605 s each on 8 vCPUs (AMD EPYC, AMD EPYC 9755, Intel Xeon).", "HSE06 relaxation and single point, in our DFT code, 3 runs (161 atoms): 20 to 25 s each on one H100.", "the whole cell's rough r²SCAN force constants, by finite differences, in our DFT code, 5 runs (161 atoms): 162 to 202 s each on one H100.", "HSE06 saddle search and single point, in our DFT code, 3 runs (161 atoms): 28 to 30 s each on one H100.", "single points in HSE06, DD-PBE0, HISS, with the search for lower states, in our DFT code (161 atoms): 49 s on one H200.", "HSE06 relaxation and single point, in our DFT code (161 atoms): 19 s on one H200.", "rough r²SCAN relaxations of a search, in our DFT code (161 atoms): 346 s on 4 vCPUs (AMD EPYC)."]}